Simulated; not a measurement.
{"property": "energy of slip along a plane", "host": "InP", "host_structure": "zinc-blende", "slip": "slip by 1/2[1 -1 0] on (1 1 1), in the shuffle set", "condition": "10×10²⁰ free electrons per cm³", "series": ["The slip by 1/2[1 -1 0] on (1 1 1), in the shuffle set in zinc-blende InP, by free carriers"], "definition": "It's the generalised stacking-fault energy: the excess over the perfect crystal, for each unit of area, as the crystal above a plane slips on that below. Its highest value is the unstable fault energy, and isn't a dislocation's Peierls barrier. On the straight path the atoms and the cell relax only along the normal. Its second half mirrors its first. On the free path they also relax sideways, at right angles to the vector. No atom relaxes along the vector, and the plane keeps its smallest cell, so a lower route may exist. The carriers have a uniform background of opposite charge in place of dopants, in the neutral crystal's lattice. The smearing weakens their binding, and a deep level can draw only on the carriers of this short cell.", "method": "r²SCAN, with plane waves and PAW, in a leaning periodic cell of 12 atoms with no vacuum, and one slip plane in its 20 Å. The learned potential PET-MAD mapped 165 shifts, up to 1.5 Å to either side of the straight path, in the unstrained neutral crystal. Its lowest route gave the free path's starts. The plane waves faded out smoothly about a cutoff of 360 eV, with Gaussian smearing of 0.1 eV, and energies are taken to zero width. It was relaxed on 9×9×1 (generalised) k-points, and its energy is on 20×20×2 (generalised). The DFT code's search for lower electronic states ran on each final structure, and included magnetic ones. HSE06, PBEsol and LDA repeated the highest points as single points on r²SCAN's structures, at 300, 300 and 300 eV. The structures were scaled by 0.995 for PBEsol and 0.987 for LDA, which brings the pure host to that functional's own volume. HSE06 took the coarser mesh, and its energies add r²SCAN's change from that to the finer one. There is no spin–orbit coupling, and no vibration or temperature. Neighbours are listed out to 3.12 Å, or to 1.22 times the nearest one's distance if that is more.", "known_errors": "The energy of slip hasn't been checked against measurements. Cells half as long again moved six curves' tops by 0.3% on average. A search on a wider grid, with about four times the points, found no lower unbroken path for any of 20 curves drawn at random. The effect of strain or of carriers hasn't been checked against measurements.", "geometry_r2SCAN": {"vector_in_the_printed_cells_ang": [2.088, -3.617, 0.0], "its_length_ang": 4.177, "gap_between_the_atomic_planes_ang": 2.558}, "straight_path": {"highest_energy_mJ_per_m2": {"r2SCAN": 768, "HSE06": 808, "PBEsol": 678, "LDA": 696}, "agreement": "The methods agree on the sign. They span 130, or 18% of their mean size.", "its_share_of_the_vector": 0.5, "steepest_slope_r2SCAN_GPa": 5.91, "curve_r2SCAN": {"share_of_the_vector": [0.062, 0.125, 0.188, 0.25, 0.312, 0.375, 0.438, 0.5], "energy_mJ_per_m2": [19.6, 77.7, 171, 294, 441, 593, 718, 768], "restoring_stress_GPa": [1.51, 2.96, 4.22, 5.25, 5.88, 5.58, 3.65, 0.0], "expansion_along_the_normal_ang": [-0.01, -0.01, -0.02, -0.02, -0.01, -0.02, -0.01, -0.01], "shortest_distance_across_the_plane_ang": ["In–P 2.56", "In–P 2.58", "In–P 2.61", "In–P 2.65", "In–P 2.72", "In–P 2.82", "In–P 2.95", "In–P 3.11"]}, "at_the_highest_point_r2SCAN": {"on_the_coarser_mesh_mJ_per_m2": 736, "nearest_inequivalent_atoms": [{"element": "In", "height_ang": -4.65, "neighbours_ang": "1 P at 2.539, 3 P at 2.567", "bader_charge_e": 0.93}, {"element": "P", "height_ang": -2.11, "neighbours_ang": "1 In at 2.539, 3 In at 2.594", "bader_charge_e": -0.94}, {"element": "In", "height_ang": -1.15, "neighbours_ang": "3 P at 2.594, 2 P at 3.109", "bader_charge_e": 0.94}, {"element": "P", "height_ang": 1.15, "neighbours_ang": "3 In at 2.601, 2 In at 3.109", "bader_charge_e": -1.03}, {"element": "In", "height_ang": 2.13, "neighbours_ang": "1 P at 2.588, 3 P at 2.601", "bader_charge_e": 0.9}, {"element": "P", "height_ang": 4.71, "neighbours_ang": "3 In at 2.552, 1 In at 2.588", "bader_charge_e": -0.99}], "cell_ang": [[4.177, 0.0, 0.0], [2.088, 3.617, 0.0], [-1.044, 1.809, 20.454]], "atoms_ang": ["P 2.088 3.617 1.282", "In 2.088 1.206 2.147", "P 2.088 1.206 4.689", "In 4.177 2.411 5.569", "P 4.177 2.411 8.108", "In 2.088 3.617 9.064", "P 3.133 1.809 11.367", "In 1.044 3.014 12.340", "P 1.044 3.014 14.929", "In 3.133 4.220 15.765", "P 3.133 4.220 18.331", "In 3.133 1.809 19.183"]}}, "free_path": {"highest_energy_mJ_per_m2": {"r2SCAN": 614, "HSE06": 660, "PBEsol": 522, "LDA": 532}, "agreement": "The methods agree on the sign. They span 138, or 24% of their mean size.", "its_share_of_the_vector": 0.5, "curve_r2SCAN": {"share_of_the_vector": [0.062, 0.125, 0.188, 0.25, 0.312, 0.375, 0.438, 0.5, 0.562, 0.625, 0.688, 0.75, 0.812, 0.875, 0.938], "energy_mJ_per_m2": [19.6, 76.4, 164, 271, 389, 503, 585, 614, 585, 503, 389, 271, 164, 76.4, 19.6], "restoring_stress_GPa": [1.5, 2.87, 3.85, 4.4, 4.56, 3.98, 2.25, 0.0, -2.25, -4.0, -4.56, -4.4, -3.85, -2.87, -1.5], "expansion_along_the_normal_ang": [-0.01, -0.02, -0.02, -0.04, -0.07, -0.12, -0.16, -0.18, -0.17, -0.11, -0.07, -0.04, -0.02, -0.02, -0.01], "move_to_the_side_ang": [-0.02, -0.08, -0.19, -0.35, -0.5, -0.64, -0.78, -0.83, -0.78, -0.65, -0.5, -0.35, -0.19, -0.08, -0.02], "shortest_distance_across_the_plane_ang": ["In–P 2.56", "In–P 2.58", "In–P 2.61", "In–P 2.65", "In–P 2.71", "In–P 2.79", "In–P 2.91", "In–P 3.07", "In–P 2.91", "In–P 2.79", "In–P 2.71", "In–P 2.65", "In–P 2.61", "In–P 2.58", "In–P 2.56"]}, "at_the_highest_point_r2SCAN": {"on_the_coarser_mesh_mJ_per_m2": 588, "nearest_inequivalent_atoms": [{"element": "In", "height_ang": -4.54, "neighbours_ang": "1 P at 2.529, 2 P at 2.566, 1 P at 2.571", "bader_charge_e": 0.94}, {"element": "P", "height_ang": -2.01, "neighbours_ang": "1 In at 2.529, 1 In at 2.561, 2 In at 2.604", "bader_charge_e": -0.95}, {"element": "In", "height_ang": -1.07, "neighbours_ang": "1 P at 2.561, 2 P at 2.604, 2 P at 3.065", "bader_charge_e": 0.96}, {"element": "P", "height_ang": 1.07, "neighbours_ang": "1 In at 2.571, 2 In at 2.624, 2 In at 3.065", "bader_charge_e": -1.05}, {"element": "In", "height_ang": 2.06, "neighbours_ang": "1 P at 2.571, 1 P at 2.588, 2 P at 2.624", "bader_charge_e": 0.9}, {"element": "P", "height_ang": 4.65, "neighbours_ang": "3 In at 2.552, 1 In at 2.588", "bader_charge_e": -0.99}], "cell_ang": [[4.177, 0.0, 0.0], [2.088, 3.617, 0.0], [-1.759, 1.396, 20.279]], "atoms_ang": ["P 2.207 3.686 1.369", "In 2.207 1.274 2.235", "P 2.217 1.280 4.775", "In 4.308 2.488 5.657", "P 4.199 2.424 8.183", "In 2.084 3.615 9.127", "P 2.547 1.471 11.267", "In 0.426 2.657 12.255", "P 0.449 2.670 14.843", "In 2.536 3.876 15.679", "P 2.539 3.877 18.246", "In 2.539 1.466 19.097"]}}, "perfect_crystal_r2SCAN": {"space_group": "F-43m (216)", "unstrained_cell_to_which_the_indices_refer": {"a_ang": 5.907, "b_ang": 5.907, "c_ang": 5.907, "alpha": 90.0, "beta": 90.0, "gamma": 90.0}, "bulk_modulus_at_fixed_shape_and_sites_GPa": 68, "unstrained_gap_eV": 1.03, "atoms": [{"element": "P", "neighbours_ang": "4 In at 2.558", "bader_charge_e": -0.99}, {"element": "In", "neighbours_ang": "4 P at 2.558", "bader_charge_e": 0.94}]}, "run_times": ["r²SCAN relaxation of the perfect crystal, in the DFT code (2 atoms): 7 s on 8 vCPUs (AMD EPYC).", "a search of paths of slip on the learned potential PET-MAD (8 atoms): 21 s on 16 vCPUs (AMD EPYC).", "r²SCAN single points of the perfect crystal, in the DFT code (12 atoms): 25 s on 8 vCPUs (AMD EPYC).", "r²SCAN relaxations and single points along a slip, in the DFT code, 3 runs (12 atoms): 55 to 3,974 s each on 16 vCPUs (AMD EPYC, Intel Xeon).", "HSE06 single points on r²SCAN's structures, in the DFT code (12 atoms): 340 s on 16 vCPUs (Intel Xeon).", "PBEsol search for the perfect crystal's volume, in the DFT code (2 atoms): 4 s on 8 vCPUs (AMD EPYC).", "PBEsol single points on r²SCAN's structures, in the DFT code (12 atoms): 188 s on 16 vCPUs (Intel Xeon).", "LDA search for the perfect crystal's volume, in the DFT code (2 atoms): 4 s on 8 vCPUs (AMD EPYC).", "LDA single points on r²SCAN's structures, in the DFT code (12 atoms): 96 s on 16 vCPUs (Intel Xeon 6975P-C)."]}